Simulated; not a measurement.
{"formula": "Ti6MnIn2", "space_group": "P-62m", "property": "magnetic ground state among collinear orders", "method": {"name": "r²SCAN", "program": "dft", "known_error": "On metals of V to Ni other than oxides and halides in our tests, it told rightly whether a magnet has a net moment or is an antiferromagnet in 82 of 96, made strong magnets' net moments 14% too large on average, and gave moments to 13 of 22 that have no magnetic order. Its competing phases and elements may have used any of our builds. Put on one zero, their energies agreed within 0.13 meV per atom in nine of ten, but about one magnetic run in fifty ended in another state."}, "notes": ["The moments are spins alone, and a site's is that within a sphere whose radius is about 0.4 of its atom's shortest bond.", "A label such as Ti1 counts that element's sites, in the structure's order.", "Plain r²SCAN's moments in the antiferromagnetic metals that we tested were about right where the measured ones are large, but 1 to 2 μB too high where those are about 2 μB or less. Plain r²SCAN also gives moments, small or large, to many metals that have no magnetic order."], "caution": "Some of these results are doubtful; see the notes after them.", "structure": {"cell": {"a": 7.715, "c": 3.139}, "sites": [["Ti", "3f", 0.3573, 0, 0], ["Ti", "3g", 0.7477, 0, 0.5], ["Mn", "1a", 0, 0, 0], ["In", "2d", "1/3", "2/3", 0.5]], "relaxed_in": "r²SCAN", "starting_structure": "a guess, made by putting other elements into a known structure and scaling its cell"}, "values": {"magnetic_order": "antiferromagnetic", "kind_of_order_is_decided_in_this_method": true, "net_moment_μB_per_formula_unit": 0.0, "site_moments_μB": {"Ti1": [0.93, -0.93, 0.69, -0.69], "Mn": [2.33, -2.33]}, "list_of_orders": [{"order": "the ground state's order (spins opposed in all of the Mn–Ti1 pairs at 2.76 Å, all of the Ti1–Ti1 pairs at 3.15 Å, 2/3 at 4.27 Å and 1/3 of the Mn–Ti1 pairs at 6.73 Å)", "energy_meV_per_magnetic_atom": -123}, {"order": "spins opposed in all of the Mn–Ti1 pairs at 2.76 Å, all of the Ti1–Ti1 pairs at 3.15 Å, none at 4.27 Å and all of the Mn–Ti1 pairs at 6.73 Å (0.5 μB on Ti and 1.8 μB on Mn)", "energy_meV_per_magnetic_atom": -14.1}, {"order": "spins opposed in all of the Mn–Ti1 pairs at 2.76 Å, half of the Ti1–Ti1 pairs at 3.15 Å, 2/3 at 4.27 Å and 1/3 of the Mn–Ti1 pairs at 6.73 Å (0.4 μB on Ti and 1.7 μB on Mn)", "energy_meV_per_magnetic_atom": -3.7}, {"order": "parallel spins on Mn (0.3 μB on Ti and 1.8 μB on Mn)", "energy_meV_per_magnetic_atom": 0}]}, "ground_state": {"method": "r²SCAN", "program": "dft", "energy_above_hull_meV_per_atom": 55}, "notes_on_the_results": {"notes": ["By their coarse meshes of k-points, the list's energies can be several meV off.", "Spins are opposed in all of the Mn–Mn pairs at 3.14 Å. The spins form alternating (101) layers, 2.8 Å apart.", "This is the lowest state found from 13 collinear starts. The list's distances and energies, per Mn, are from rougher runs with fewer k-points, on the structure relaxed from parallel spins. With the two compared states relaxed and with the full k-points, this state lies 145 meV per Mn below the state whose large Mn spins are parallel. The list leaves out further states, from +5.2 up.", "By our own fit to the orders' energies, the couplings compete. So a non-collinear order, which this search leaves out, may be lower.", "In its magnetic order, a distortion strains the crystal by up to 0.3% and shifts atoms by up to 0.02 Å, which is averaged out in the structure that is given."]}}